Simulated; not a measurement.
{"subject": "Diffusion of S along the Σ7 (21-30)[0001] symmetric tilt boundary of Ru (hcp)", "series": ["Solutes and the host's own atoms diffusing along the Σ7 (21-30)[0001] symmetric tilt boundary of Ru (hcp), in which the moving element changes", "Diffusion of S along grain boundaries of Ru (hcp), in which the boundary changes", "Diffusion of S along the Σ7 (21-30)[0001] symmetric tilt boundary of metals, in which the host changes"], "method": "Plane-wave PAW r²SCAN, at a cutoff of 450 eV, with no spin–orbit coupling, zero-point energy, tunnelling or entropy. The periodic cell has 108 sites and one defect, 8.3 Å from its images. Its size is fixed, as are the atoms at its second boundary, 12.2 Å away. The perfect crystal's cell has 96 sites, and meshes that are about as dense. A learned potential proposed the defect's forms and the hops between them, some of several atoms at once, within about 4.5 Å of the boundary. An optimiser of ours then relaxed on r²SCAN's forces the forms that might be lowest, and the forms and saddles of the lowest routes, aiming at 0.03 eV/Å, on 6 k-points and with a Gaussian smearing of 0.25 eV. Those runs had no spin. It passed by those of the host's hops that the potential, corrected by the case's DFT results, put about 0.3 eV or more under their route's top. For some lesser hop it found only a path that stays under the route's top, and no saddle. Hops in which atoms pass from site to site in a ring round the cell were left out. Each relaxed hop was traced from end to end, in steps that move no atom by more than about 1 Å, so a short one may have no points but its ends and its top. No frequencies were calculated. Each energy is a single point on 39 k-points, with a search for lower electronic states, extrapolated from a smearing of 0.15 eV. There the program solves a few k-points and interpolates to the rest, and the search's trials take a coarser mesh. The other methods are such single points on r²SCAN's deciding structures, on 39 k-points, scaled to their own volume of Ru: PBEsol (360 eV, lengths × 0.9954) and RPBE (360 eV, lengths × 1.0116). Lengths, charges and moments are r²SCAN's. A route is a chain of hops that carries S on without end, at least partly along the named direction, and its migration barrier is its highest point over that defect's lowest form. A guest and its vacancy or extra atom travel together, within about half the cell's width, so routes on which they part are left out. Each activation energy counts from the lowest state in its own cell, so where the boundary binds the mover it can have a higher one than the crystal and still carry more. An activation energy adds the cost of forming that defect from the lowest state of S in the same cell, with the host's atoms taken from or given to the perfect crystal.", "known_errors": "In random cases without a gap, a second search, twice as hard and on another potential, changed the easiest direction's value by 0.03 eV on average (2% of the mean value), and by over 0.1 eV in 4 of 32, and the other direction's by 0.02 eV on average (1% of the mean value), and by over 0.1 eV in 3 of 32. In tests, mostly of metals' grain boundaries, a new search in a cell of about twice the area changed the easiest direction's value by 0.15 eV on average (8% of the mean value), and by over 0.1 eV in 7 of 12, and the other direction's by 0.13 eV on average (6% of the mean value), and by over 0.1 eV in 3 of 11. One ordered boundary or interface at 0 K isn't a real one, which is more disordered and has many routes.", "lab_check": "This sort missed its lab check, of activation energies in metals. Differences between guests in one metal were off by 0.41 eV, or 148% of their measured size. Differences between metals' self-diffusion were off by 0.50 eV, or 54% of their measured size. Most guests' measurements are of the triple product, which includes segregation, and were compared with the route's top over the guest in the perfect crystal. The median of three of our higher-energy boundaries stood for a polycrystal. Each was taken in its easiest direction, though a real polycrystal needs the harder ones too.", "clean_boundary": {"method": "r²SCAN", "crystal": "hcp", "sigma": 7, "disorientation_deg": 21.79, "energy_J_m2": 1.841, "excess_volume_A": 0.29, "work_of_separation_J_m2": 5.22, "roomiest_hole_radius_A": 2.02, "roomiest_hole_radius_in_the_bulk_A": 1.89, "repeat_in_coincidence_cells": 1, "found_by": "A search of 1,330 trials on interatomic potentials, ranked by the learned PET-MAD, varied the grains' slide, the boundary's number of atoms and its repeat, at the crystal's composition. r²SCAN relaxed the lowest candidates, and this is the lowest of those that ended soundly, or the simplest that ties with it."}, "doubts": ["Some of these results are doubtful; see the notes after them."], "in_the_perfect_crystal": [{"defect": "S on a site", "searched": {"PET-MAD": {"starts": 5, "forms": 1}, "r²SCAN": {"forms": 1}}, "forms": [{"form": "A", "S": {"neighbours_A": {"Ru": [2.36, 2.36, 2.52, 2.52, 2.56, 2.56, 2.81, 2.81, 2.95]}, "next_atom_beyond_those_A": 2.99, "Voronoi_volume_A3": 13.7, "from_the_nearest_Ru_site_A": 0.48, "Bader_charge_e": -0.56}, "over_the_lowest_form_eV": {"r²SCAN": 0.0}}], "lowest_form_over_the_lowest_state_of_S_here_eV": {"r²SCAN": 0.0, "PBEsol": 0.0, "RPBE": 0.0}}, {"defect": "S in place of Ru, with one Ru vacancy", "searched": {"PET-MAD": {"starts": 40, "forms": 14, "paths": 136}, "r²SCAN": {"forms": 2, "paths": 1, "further_tops_looked_at": 6}}, "forms": [{"form": "A", "S": {"neighbours_A": {"Ru": [2.31, 2.31, 2.31, 2.31]}, "next_atom_beyond_those_A": 3.04, "Voronoi_volume_A3": 16.5, "from_the_nearest_Ru_site_A": 1.32, "Bader_charge_e": -0.5}, "emptiest_Ru_site_before_it_was_emptied": {"neighbours_A": {"Ru": [2.64, 2.64, 2.64, 2.64, 2.64, 2.64, 2.7, 2.7, 2.7, 2.7, 2.7, 2.7]}, "next_atom_beyond_those_A": 3.78, "Voronoi_volume_A3": 13.5}, "nearest_atom_to_that_site_now_A": 1.32, "S_to_that_A": 1.32, "over_the_lowest_form_eV": {"r²SCAN": 0.0}}, {"form": "B", "S": {"neighbours_A": {"Ru": [2.24, 2.27, 2.27, 2.59, 2.89, 2.89, 2.9, 2.9]}, "next_atom_beyond_those_A": 3.5, "Voronoi_volume_A3": 16.3, "from_the_nearest_Ru_site_A": 1.36, "Bader_charge_e": -0.49}, "emptiest_Ru_site_before_it_was_emptied": {"neighbours_A": {"Ru": [2.64, 2.64, 2.64, 2.64, 2.64, 2.64, 2.7, 2.7, 2.7, 2.7, 2.7, 2.7]}, "next_atom_beyond_those_A": 3.78, "Voronoi_volume_A3": 13.5}, "nearest_atom_to_that_site_now_A": 1.36, "S_to_that_A": 1.36, "over_the_lowest_form_eV": {"r²SCAN": 0.03}}], "lowest_form_over_the_lowest_state_of_S_here_eV": {"r²SCAN": 1.75, "PBEsol": 2.05, "RPBE": 1.69}, "main_hops": [{"hop": 1, "between_forms": ["A", "B"], "atoms_that_move_A": [["Ru", 2.58], ["S", 1.38]], "S_at_the_top": {"neighbours_A": {"Ru": [2.24, 2.34, 2.37, 2.37, 2.38]}, "next_atom_beyond_those_A": 2.7, "Voronoi_volume_A3": 12.3, "Bader_charge_e": -0.58}, "top_over_its_two_ends_eV": {"r²SCAN": [1.63, 1.6]}, "top_over_the_lowest_form_eV": {"r²SCAN": 1.63}}], "lowest_route_in_any_direction": {"hops_in_a_repeat": 4, "repeat_A": 4.26, "highest_hop": 1, "migration_barrier_eV": {"r²SCAN": 1.63, "PBEsol": 1.6, "RPBE": 1.5}}}, {"defect": "S as an interstitial, or on a site beside an interstitial Ru atom", "searched": {"PET-MAD": {"starts": 57, "forms": 5, "paths": 52}, "r²SCAN": {"forms": 2, "paths": 1}}, "forms": [{"form": "A", "S": {"neighbours_A": {"Ru": [2.12, 2.12, 2.13, 2.13, 2.13, 2.13]}, "next_atom_beyond_those_A": 3.34, "Voronoi_volume_A3": 9.6, "from_the_nearest_Ru_site_A": 1.89, "Bader_charge_e": -0.52}, "over_the_lowest_form_eV": {"r²SCAN": 0.0}}, {"form": "B", "S": {"neighbours_A": {"Ru": [2.03, 2.06, 2.06, 2.07]}, "next_atom_beyond_those_A": 2.79, "Voronoi_volume_A3": 11.5, "from_the_nearest_Ru_site_A": 1.49, "Bader_charge_e": -0.34}, "over_the_lowest_form_eV": {"r²SCAN": 0.59}}], "lowest_form_over_the_lowest_state_of_S_here_eV": {"r²SCAN": 2.09, "PBEsol": 2.24, "RPBE": 1.91}, "main_hops": [{"hop": 1, "between_forms": ["A", "B"], "atoms_that_move_A": [["S", 1.62]], "S_at_the_top": {"neighbours_A": {"Ru": [2.02, 2.02, 2.03]}, "next_atom_beyond_those_A": 2.31, "Voronoi_volume_A3": 10.7, "Bader_charge_e": -0.44}, "top_over_its_two_ends_eV": {"r²SCAN": [0.9, 0.31]}, "top_over_the_lowest_form_eV": {"r²SCAN": 0.9}}], "lowest_route_in_any_direction": {"hops_in_a_repeat": 2, "repeat_A": 2.7, "highest_hop": 1, "migration_barrier_eV": {"r²SCAN": 0.9, "PBEsol": 0.99, "RPBE": 0.86}}}], "at_the_boundary": [{"defect": "S on a site", "searched": {"PET-MAD": {"starts": 35, "forms": 20}, "r²SCAN": {"forms": 2}}, "forms": [{"form": "A", "S": {"height_A": 0.53, "neighbours_A": {"Ru": [2.21, 2.29, 2.29, 2.37, 2.37, 2.63]}, "next_atom_beyond_those_A": 2.93, "Voronoi_volume_A3": 13.7, "from_the_nearest_Ru_site_A": 0.89, "Bader_charge_e": -0.57}, "over_the_lowest_form_eV": {"r²SCAN": 0.0}}, {"form": "B", "S": {"height_A": 0.78, "neighbours_A": {"Ru": [2.3, 2.37, 2.39, 2.48, 2.48, 2.52, 2.74, 2.75, 2.89]}, "next_atom_beyond_those_A": 3.3, "Voronoi_volume_A3": 13.2, "from_the_nearest_Ru_site_A": 0.23, "Bader_charge_e": -0.62}, "over_the_lowest_form_eV": {"r²SCAN": 0.02}}], "lowest_form_over_the_lowest_state_of_S_here_eV": {"r²SCAN": 0.0, "PBEsol": 0.0, "RPBE": 0.0}}, {"defect": "S in place of Ru, with one Ru vacancy", "searched": {"PET-MAD": {"starts": 292, "forms": 302, "paths": 676}, "r²SCAN": {"forms": 23, "paths": 13, "further_tops_looked_at": 21}}, "forms": [{"form": "A", "S": {"height_A": 0.75, "neighbours_A": {"Ru": [2.26, 2.29, 2.3, 2.53, 2.53, 2.68, 2.68, 2.72]}, "next_atom_beyond_those_A": 2.94, "Voronoi_volume_A3": 12.9, "from_the_nearest_Ru_site_A": 0.15, "Bader_charge_e": -0.59}, "emptiest_Ru_site_before_it_was_emptied": {"height_A": 0.61, "neighbours_A": {"Ru": [2.38, 2.41, 2.55, 2.62, 2.62, 2.65, 2.65, 2.69, 2.91, 3.07, 3.07]}, "next_atom_beyond_those_A": 3.51, "Voronoi_volume_A3": 14.0}, "nearest_atom_to_that_site_now_A": 2.11, "S_to_that_A": 4.26, "over_the_lowest_form_eV": {"r²SCAN": 0.0}}, {"form": "B", "S": {"height_A": 0.61, "neighbours_A": {"Ru": [2.19, 2.28, 2.28, 2.36, 2.45, 2.47]}, "next_atom_beyond_those_A": 2.84, "Voronoi_volume_A3": 13.1, "from_the_nearest_Ru_site_A": 0.8, "Bader_charge_e": -0.58}, "emptiest_Ru_site_before_it_was_emptied": {"height_A": 0.61, "neighbours_A": {"Ru": [2.38, 2.41, 2.55, 2.62, 2.62, 2.65, 2.65, 2.69, 2.91, 3.07, 3.07]}, "next_atom_beyond_those_A": 3.51, "Voronoi_volume_A3": 14.0}, "nearest_atom_to_that_site_now_A": 2.11, "S_to_that_A": 3.57, "over_the_lowest_form_eV": {"r²SCAN": 0.04}}, {"form": "C", "S": {"height_A": 1.62, "neighbours_A": {"Ru": [2.22, 2.25, 2.27, 2.29]}, "next_atom_beyond_those_A": 2.73, "Voronoi_volume_A3": 15.2, "from_the_nearest_Ru_site_A": 0.99, "Bader_charge_e": -0.53}, "emptiest_Ru_site_before_it_was_emptied": {"height_A": 0.56, "neighbours_A": {"Ru": [2.56, 2.59, 2.61, 2.62, 2.65, 2.65, 2.65, 2.66, 2.66, 2.66, 2.66]}, "next_atom_beyond_those_A": 3.6, "Voronoi_volume_A3": 13.4}, "nearest_atom_to_that_site_now_A": 2.17, "S_to_that_A": 2.17, "host_atoms_well_off_their_sites": 1, "over_the_lowest_form_eV": {"r²SCAN": 0.33}}, {"form": "D", "S": {"height_A": 0.56, "neighbours_A": {"Ru": [2.24, 2.34, 2.35, 2.44, 2.56, 2.7, 2.84]}, "next_atom_beyond_those_A": 3.1, "Voronoi_volume_A3": 14.1, "from_the_nearest_Ru_site_A": 0.53, "Bader_charge_e": -0.58}, "emptiest_Ru_site_before_it_was_emptied": {"height_A": 0.61, "neighbours_A": {"Ru": [2.38, 2.41, 2.55, 2.62, 2.62, 2.65, 2.65, 2.69, 2.91, 3.07, 3.07]}, "next_atom_beyond_those_A": 3.51, "Voronoi_volume_A3": 14.0}, "nearest_atom_to_that_site_now_A": 2.15, "S_to_that_A": 2.2, "over_the_lowest_form_eV": {"r²SCAN": 0.75}}, {"form": "E", "S": {"height_A": 0.66, "neighbours_A": {"Ru": [2.23, 2.33, 2.35, 2.43, 2.49]}, "next_atom_beyond_those_A": 2.8, "Voronoi_volume_A3": 14.1, "from_the_nearest_Ru_site_A": 0.57, "Bader_charge_e": -0.58}, "emptiest_Ru_site_before_it_was_emptied": {"height_A": 1.77, "neighbours_A": {"Ru": [2.38, 2.56, 2.58, 2.58, 2.59, 2.6, 2.66, 2.66, 2.75, 2.75, 2.88]}, "next_atom_beyond_those_A": 3.57, "Voronoi_volume_A3": 13.3}, "nearest_atom_to_that_site_now_A": 2.13, "S_to_that_A": 2.13, "over_the_lowest_form_eV": {"r²SCAN": 0.85}}, {"form": "F", "S": {"height_A": 1.62, "neighbours_A": {"Ru": [2.36, 2.45, 2.45, 2.53, 2.74, 2.75, 2.81, 2.82, 3.08, 3.09]}, "next_atom_beyond_those_A": 3.57, "Voronoi_volume_A3": 15.7, "from_the_nearest_Ru_site_A": 0.16, "Bader_charge_e": -0.59}, "emptiest_Ru_site_before_it_was_emptied": {"height_A": 0.61, "neighbours_A": {"Ru": [2.38, 2.41, 2.55, 2.62, 2.62, 2.65, 2.65, 2.69, 2.91, 3.07, 3.07]}, "next_atom_beyond_those_A": 3.51, "Voronoi_volume_A3": 14.0}, "nearest_atom_to_that_site_now_A": 2.23, "S_to_that_A": 2.23, "over_the_lowest_form_eV": {"r²SCAN": 1.13}}, {"form": "G", "S": {"height_A": 0.53, "neighbours_A": {"Ru": [2.29, 2.31, 2.36, 2.4, 2.41]}, "next_atom_beyond_those_A": 2.93, "Voronoi_volume_A3": 14.9, "from_the_nearest_Ru_site_A": 1.09, "Bader_charge_e": -0.56}, "emptiest_Ru_site_before_it_was_emptied": {"height_A": 0.61, "neighbours_A": {"Ru": [2.38, 2.41, 2.55, 2.62, 2.62, 2.65, 2.65, 2.69, 2.91, 3.07, 3.07]}, "next_atom_beyond_those_A": 3.51, "Voronoi_volume_A3": 14.0}, "nearest_atom_to_that_site_now_A": 1.32, "S_to_that_A": 3.32, "host_atoms_well_off_their_sites": 1, "over_the_lowest_form_eV": {"r²SCAN": 1.51}}, {"form": "H", "S": {"height_A": 0.2, "neighbours_A": {"Ru": [2.29, 2.35, 2.35, 2.43, 2.52, 2.69, 2.86, 2.94]}, "next_atom_beyond_those_A": 3.37, "Voronoi_volume_A3": 14.6, "from_the_nearest_Ru_site_A": 0.81, "Bader_charge_e": -0.59}, "emptiest_Ru_site_before_it_was_emptied": {"height_A": 2.08, "neighbours_A": {"Ru": [2.64, 2.64, 2.65, 2.65, 2.67, 2.69, 2.71, 2.71, 2.71, 2.74, 2.77, 2.79]}, "next_atom_beyond_those_A": 3.6, "Voronoi_volume_A3": 13.9}, "nearest_atom_to_that_site_now_A": 2.61, "S_to_that_A": 3.2, "over_the_lowest_form_eV": {"r²SCAN": 2.4}}, {"form": "I", "S": {"height_A": 0.36, "neighbours_A": {"Ru": [2.3, 2.42, 2.45, 2.52, 2.55, 2.7]}, "next_atom_beyond_those_A": 3.01, "Voronoi_volume_A3": 15.8, "from_the_nearest_Ru_site_A": 0.69, "Bader_charge_e": -0.58}, "emptiest_Ru_site_before_it_was_emptied": {"height_A": 0.56, "neighbours_A": {"Ru": [2.56, 2.59, 2.61, 2.62, 2.65, 2.65, 2.65, 2.66, 2.66, 2.66, 2.66]}, "next_atom_beyond_those_A": 3.6, "Voronoi_volume_A3": 13.4}, "nearest_atom_to_that_site_now_A": 2.0, "S_to_that_A": 2.0, "over_the_lowest_form_eV": {"r²SCAN": 2.56}}], "lowest_form_over_the_lowest_state_of_S_here_eV": {"r²SCAN": 0.71, "PBEsol": 0.82, "RPBE": 0.71}, "main_hops": [{"hop": 1, "between_forms": ["E", "C"], "atoms_that_move_A": [["S", 1.73]], "S_at_the_top": {"height_A": 1.28, "neighbours_A": {"Ru": [2.17, 2.18, 2.41, 2.45]}, "next_atom_beyond_those_A": 2.9, "Voronoi_volume_A3": 15.7, "Bader_charge_e": -0.52}, "top_over_its_two_ends_eV": {"r²SCAN": [0.32, 0.84]}, "top_over_the_lowest_form_eV": {"r²SCAN": 1.17}}, {"hop": 2, "between_forms": ["F", "C"], "atoms_that_move_A": [["Ru", 2.45], ["S", 0.95]], "S_at_the_top": {"height_A": 1.72, "neighbours_A": {"Ru": [2.23, 2.25, 2.33, 2.35, 2.43, 2.53]}, "next_atom_beyond_those_A": 3.02, "Voronoi_volume_A3": 13.0, "Bader_charge_e": -0.58}, "top_over_its_two_ends_eV": {"r²SCAN": [0.71, 1.52]}, "top_over_the_lowest_form_eV": {"r²SCAN": 1.85}}, {"hop": 3, "between_forms": ["I", "D"], "atoms_that_move_A": [["Ru", 2.23], ["S", 2.22], ["Ru", 2.14]], "S_at_the_top": {"height_A": 0.35, "neighbours_A": {"Ru": [2.34, 2.34, 2.38, 2.43, 2.59, 2.72, 2.81, 2.82]}, "next_atom_beyond_those_A": 3.24, "Voronoi_volume_A3": 14.9, "Bader_charge_e": -0.6}, "top": "A saddle that converged only to 0.21 eV/Å.", "top_over_its_two_ends_eV": {"r²SCAN": [0.04, 1.86]}, "top_over_the_lowest_form_eV": {"r²SCAN": 2.61}}, {"hop": 4, "between_forms": ["G", "one that isn't listed"], "atoms_that_move_A": [["Ru", 2.4], ["Ru", 1.15]], "Ru_at_the_top": {"height_A": 0.22, "neighbours_A": {"Ru": [2.32, 2.4, 2.55, 2.61, 2.64, 2.74, 2.9]}, "next_atom_beyond_those_A": 3.05, "Voronoi_volume_A3": 16.2, "Bader_charge_e": 0.03}, "top_over_the_lowest_form_eV": {"r²SCAN": 2.82}}, {"hop": 5, "between_forms": ["H", "G"], "atoms_that_move_A": [["Ru", 2.59], ["Ru", 1.2]], "Ru_at_the_top": {"height_A": 1.09, "neighbours_A": {"Ru": [2.43, 2.45, 2.46, 2.6, 2.61, 2.72, 2.78, 2.82]}, "next_atom_beyond_those_A": 3.24, "Voronoi_volume_A3": 16.3, "Bader_charge_e": -0.01}, "top_over_its_two_ends_eV": {"r²SCAN": [0.48, 1.37]}, "top_over_the_lowest_form_eV": {"r²SCAN": 2.88}}], "lowest_route_along_[0001]": {"hops_in_a_repeat": 8, "repeat_A": {"[0001]": 4.26, "[4-510]": 0.0}, "highest_hop": 2, "migration_barrier_eV": {"r²SCAN": 1.85, "PBEsol": 1.9, "RPBE": 1.66}}, "lowest_route_along_[4-510]": {"highest_hop": 5, "migration_barrier_eV": {"r²SCAN": 2.88, "PBEsol": 3.19, "RPBE": 2.67}}}, {"defect": "S as an interstitial, or on a site beside an interstitial Ru atom", "searched": {"PET-MAD": {"starts": 215, "forms": 86, "paths": 783}, "r²SCAN": {"forms": 21, "paths": 24, "further_tops_looked_at": 41}}, "forms": [{"form": "A", "S": {"height_A": 0.6, "neighbours_A": {"Ru": [2.16, 2.19, 2.21, 2.33, 2.35]}, "next_atom_beyond_those_A": 2.96, "Voronoi_volume_A3": 12.8, "from_the_nearest_Ru_site_A": 1.43, "Bader_charge_e": -0.52}, "host_atoms_well_off_their_sites": 1, "over_the_lowest_form_eV": {"r²SCAN": 0.0}}, {"form": "B", "S": {"height_A": 0.69, "neighbours_A": {"Ru": [2.15, 2.2, 2.23, 2.25, 2.41]}, "next_atom_beyond_those_A": 2.71, "Voronoi_volume_A3": 12.0, "from_the_nearest_Ru_site_A": 1.8, "Bader_charge_e": -0.55}, "over_the_lowest_form_eV": {"r²SCAN": 0.05}}, {"form": "C", "S": {"height_A": 1.87, "neighbours_A": {"Ru": [2.16, 2.2, 2.24, 2.26, 2.41]}, "next_atom_beyond_those_A": 2.72, "Voronoi_volume_A3": 12.1, "from_the_nearest_Ru_site_A": 1.07, "Bader_charge_e": -0.55}, "Ru_atom_farthest_off_a_site": {"height_A": 0.13, "neighbours_A": {"S": [2.16], "Ru": [2.52, 2.57, 2.64, 2.65, 2.68, 2.76, 2.77, 2.85]}, "next_atom_beyond_those_A": 3.06, "Voronoi_volume_A3": 14.2, "from_the_nearest_Ru_site_A": 1.15}, "S_to_that_A": 2.16, "host_atoms_well_off_their_sites": 2, "over_the_lowest_form_eV": {"r²SCAN": 0.08}}, {"form": "D", "S": {"height_A": 1.91, "neighbours_A": {"Ru": [2.15, 2.23, 2.23, 2.3, 2.36]}, "next_atom_beyond_those_A": 2.73, "Voronoi_volume_A3": 12.0, "from_the_nearest_Ru_site_A": 1.05, "Bader_charge_e": -0.57}, "Ru_atom_farthest_off_a_site": {"height_A": 0.12, "neighbours_A": {"S": [2.15], "Ru": [2.51, 2.55, 2.63, 2.65, 2.69, 2.76, 2.78, 2.83]}, "next_atom_beyond_those_A": 3.06, "Voronoi_volume_A3": 14.1, "from_the_nearest_Ru_site_A": 1.14}, "S_to_that_A": 2.15, "host_atoms_well_off_their_sites": 1, "over_the_lowest_form_eV": {"r²SCAN": 0.14}}, {"form": "E", "S": {"height_A": 0.82, "neighbours_A": {"Ru": [2.13, 2.14, 2.29, 2.3, 2.33, 2.57]}, "next_atom_beyond_those_A": 2.95, "Voronoi_volume_A3": 12.6, "from_the_nearest_Ru_site_A": 1.52, "Bader_charge_e": -0.56}, "host_atoms_well_off_their_sites": 1, "over_the_lowest_form_eV": {"r²SCAN": 0.62}}, {"form": "F", "S": {"height_A": 3.06, "neighbours_A": {"Ru": [2.18, 2.19, 2.24, 2.31, 2.39, 2.43]}, "next_atom_beyond_those_A": 2.76, "Voronoi_volume_A3": 11.4, "from_the_nearest_Ru_site_A": 1.2, "Bader_charge_e": -0.56}, "host_atoms_well_off_their_sites": 3, "over_the_lowest_form_eV": {"r²SCAN": 2.73}}], "lowest_form_over_the_lowest_state_of_S_here_eV": {"r²SCAN": 0.15, "PBEsol": 0.24, "RPBE": 0.13}, "main_hops": [{"hop": 1, "between_forms": ["D", "E"], "atoms_that_move_A": [["S", 1.78]], "S_at_the_top": {"height_A": 1.32, "neighbours_A": {"Ru": [2.09, 2.13, 2.16]}, "next_atom_beyond_those_A": 2.69, "Voronoi_volume_A3": 13.4, "Bader_charge_e": -0.5}, "top_over_its_two_ends_eV": {"r²SCAN": [0.94, 0.46]}, "top_over_the_lowest_form_eV": {"r²SCAN": 1.08}}, {"hop": 2, "between_forms": ["one that isn't listed", "F"], "atoms_that_move_A": [["Ru", 1.8], ["S", 1.24], ["Ru", 0.88]], "S_at_the_top": {"height_A": 2.65, "neighbours_A": {"Ru": [2.19, 2.2, 2.21, 2.28, 2.33, 2.33]}, "next_atom_beyond_those_A": 2.83, "Voronoi_volume_A3": 11.6, "Bader_charge_e": -0.58}, "top_over_the_lowest_form_eV": {"r²SCAN": 3.15}}, {"hop": 3, "between_forms": ["F", "B"], "atoms_that_move_A": [["S", 3.36], ["Ru", 1.02], ["Ru", 0.87], ["Ru", 0.84], ["Ru", 0.81]], "S_at_the_top": {"height_A": 3.15, "neighbours_A": {"Ru": [2.23, 2.25, 2.34, 2.35, 2.44, 2.56, 2.8]}, "next_atom_beyond_those_A": 3.1, "Voronoi_volume_A3": 13.2, "Bader_charge_e": -0.58}, "top_over_its_two_ends_eV": {"r²SCAN": [0.43, 3.11]}, "top_over_the_lowest_form_eV": {"r²SCAN": 3.16}}], "lowest_route_along_[0001]": {"hops_in_a_repeat": 6, "repeat_A": {"[0001]": 4.26, "[4-510]": 0.0}, "highest_hop": 1, "migration_barrier_eV": {"r²SCAN": 1.08, "PBEsol": 1.13, "RPBE": 1.0}}, "lowest_route_along_[4-510]": {"highest_hop": 3, "migration_barrier_eV": {"r²SCAN": 3.16, "PBEsol": 3.36, "RPBE": 2.98}}}], "result": {"in the perfect crystal": {"carried_in_r²SCAN_by": "S as an interstitial, or on a site beside an interstitial Ru atom", "activation_energy_eV": {"r²SCAN": 2.99, "PBEsol": 3.23, "RPBE": 2.76}}, "along [0001]": {"carried_in_r²SCAN_by": "S as an interstitial, or on a site beside an interstitial Ru atom", "activation_energy_eV": {"r²SCAN": 1.24, "PBEsol": 1.37, "RPBE": 1.13}}, "along [4-510]": {"carried_in_r²SCAN_by": "S as an interstitial, or on a site beside an interstitial Ru atom", "activation_energy_eV": {"r²SCAN": 3.31, "PBEsol": 3.6, "RPBE": 3.1}}, "segregation_energy_eV_negative_if_bound": {"r²SCAN": -2.44, "PBEsol": -2.49, "RPBE": -2.24}, "easiest_top_over_the_lowest_state_in_the_perfect_crystal_eV": {"r²SCAN": -1.21, "PBEsol": -1.13, "RPBE": -1.11}, "easiest_direction_less_the_perfect_crystal_eV": {"r²SCAN": -1.75, "PBEsol": -1.87, "RPBE": -1.64}, "agreement": "The methods agree on the sign. In r²SCAN, PBEsol and RPBE the activation energy is lower along the boundary. They span 0.23 eV, or 12% of the largest.", "with_the_segregation_energy_counted": {"about": "That difference plus the segregation energy is the change in the activation energy of the flux of S, while it's dilute and in equilibrium with the perfect crystal. A strongly bound one soon fills its sites, and then gains less.", "easiest_direction_less_the_perfect_crystal_eV": {"r²SCAN": -4.2, "PBEsol": -4.36, "RPBE": -3.88}, "agreement": "The methods agree on the sign. In r²SCAN, PBEsol and RPBE that flux has a lower activation energy along the boundary. They span 0.48 eV, or 11% of the largest."}, "log10_rates": {"about": "The common logarithm of (kT/h) exp(−E/kT), per second, with that activation energy as E. The prefactor is assumed, and entropies and correlation are left out, so it may be off by a few powers of ten.", "at_100_C": {"easiest direction": {"r²SCAN": -3.9, "PBEsol": -5.6, "RPBE": -2.4, "spread": 3.2}, "perfect crystal": {"r²SCAN": -27.5, "PBEsol": -30.7, "RPBE": -24.4, "spread": 6.3}}, "at_400_C": {"easiest direction": {"r²SCAN": 3.9, "PBEsol": 2.9, "RPBE": 4.7, "spread": 1.8}, "perfect crystal": {"r²SCAN": -9.2, "PBEsol": -11.0, "RPBE": -7.5, "spread": 3.5}}}}, "structures": {"of": "S as an interstitial, or on a site beside an interstitial Ru atom, at the boundary, relaxed in r²SCAN", "cell_A": [[4.2623, 7.1544, 0.0], [-4.2623, 7.1544, 0.0], [0.0, 0.0, 24.4834]], "boundary_at_z_A": 12.24, "symbols": "Ru Ru Ru Ru Ru Ru Ru Ru Ru Ru Ru Ru Ru Ru Ru Ru Ru Ru Ru Ru Ru Ru Ru Ru Ru Ru Ru Ru Ru Ru Ru Ru Ru Ru Ru Ru Ru Ru Ru Ru Ru Ru Ru Ru Ru Ru Ru Ru Ru Ru Ru Ru Ru Ru Ru Ru Ru Ru Ru Ru Ru Ru Ru Ru Ru Ru Ru Ru Ru Ru Ru Ru Ru Ru Ru Ru Ru Ru Ru Ru Ru Ru Ru Ru Ru Ru Ru Ru Ru Ru Ru Ru Ru Ru Ru Ru Ru Ru Ru Ru Ru Ru Ru Ru Ru Ru Ru Ru S", "lowest_form_A": [[1.07, 2.71, 0.56], [3.2, 4.31, 0.59], [1.07, 0.13, 0.99], [3.2, 1.68, 1.77], [1.07, 2.33, 22.51], [3.2, 6.45, 23.43], [1.07, 4.99, 23.68], [3.2, 1.66, 23.88], [1.07, 9.87, 0.56], [3.2, 11.46, 0.59], [1.07, 7.28, 0.99], [3.2, 8.84, 1.77], [1.07, 9.48, 22.51], [3.2, 13.6, 23.43], [1.07, 12.14, 23.68], [3.2, 8.81, 23.88], [1.07, 4.82, 2.05], [3.2, 6.3, 2.32], [1.06, 2.25, 3.11], [3.2, 3.79, 3.28], [1.06, 6.86, 3.81], [3.2, 1.22, 4.26], [1.06, 4.31, 4.74], [3.2, 5.85, 5.01], [1.06, 1.75, 5.7], [3.2, 3.28, 5.95], [1.06, 6.36, 6.48], [3.19, 0.73, 6.86], [1.06, 3.81, 7.4], [3.2, 5.34, 7.65], [1.06, 1.25, 8.31], [3.19, 2.79, 8.62], [1.08, 5.87, 9.09], [3.2, 0.2, 9.44], [1.07, 3.3, 10.08], [3.19, 4.83, 10.25], [1.17, 0.82, 10.99], [3.21, 2.33, 11.35], [0.99, 5.44, 11.62], [3.16, 4.55, 12.83], [1.08, 2.9, 12.83], [2.4, 7.22, 12.85], [1.0, 5.41, 14.05], [3.21, 2.4, 14.34], [3.2, 4.89, 15.42], [1.07, 3.35, 15.6], [3.21, 0.28, 16.16], [1.08, 5.94, 16.56], [3.2, 2.85, 17.05], [1.07, 1.31, 17.35], [3.2, 5.42, 18.02], [1.07, 3.89, 18.26], [3.2, 0.8, 18.8], [1.07, 6.43, 19.2], [3.2, 3.36, 19.72], [1.07, 1.83, 19.94], [3.2, 5.91, 20.67], [1.07, 4.38, 20.94], [3.2, 1.31, 21.37], [1.07, 6.96, 21.82], [3.2, 3.9, 22.41], [1.07, 11.97, 2.05], [3.2, 13.46, 2.32], [1.06, 9.4, 3.11], [3.2, 10.95, 3.28], [1.07, 14.01, 3.8], [3.2, 8.37, 4.26], [1.07, 11.46, 4.74], [3.2, 13.0, 5.0], [1.07, 8.9, 5.7], [3.2, 10.43, 5.94], [1.06, 13.52, 6.48], [3.2, 7.88, 6.87], [1.06, 10.97, 7.4], [3.19, 12.5, 7.64], [1.06, 8.41, 8.32], [3.2, 9.93, 8.62], [1.04, 13.03, 9.09], [3.19, 7.39, 9.49], [1.05, 10.45, 10.06], [3.2, 11.95, 10.2], [0.96, 7.94, 10.98], [3.17, 9.44, 11.29], [1.14, 12.55, 11.6], [3.2, 11.58, 12.8], [1.08, 10.04, 12.83], [3.26, 14.16, 13.25], [1.16, 12.55, 14.06], [3.18, 9.49, 14.37], [0.99, 8.02, 14.71], [3.2, 12.01, 15.45], [1.06, 10.5, 15.61], [3.2, 7.44, 16.19], [1.06, 13.09, 16.56], [3.2, 9.99, 17.05], [1.07, 8.46, 17.35], [3.2, 12.58, 18.01], [1.07, 11.04, 18.26], [3.2, 7.95, 18.79], [1.07, 13.59, 19.2], [3.2, 10.52, 19.72], [1.07, 8.98, 19.94], [3.2, 13.06, 20.67], [1.07, 11.54, 20.94], [3.2, 8.46, 21.37], [1.07, 14.11, 21.82], [3.2, 11.05, 22.41], [1.15, 0.89, 14.7], [0.31, 0.04, 12.85]], "top_of_the_easiest_route_A": [[1.07, 2.71, 0.56], [3.2, 4.31, 0.59], [1.07, 0.13, 0.99], [3.2, 1.68, 1.77], [1.07, 2.33, 22.51], [3.2, 6.45, 23.43], [1.07, 4.99, 23.68], [3.2, 1.66, 23.88], [1.07, 9.87, 0.56], [3.2, 11.46, 0.59], [1.07, 7.28, 0.99], [3.2, 8.84, 1.77], [1.07, 9.48, 22.51], [3.2, 13.6, 23.43], [1.07, 12.14, 23.68], [3.2, 8.81, 23.88], [1.06, 4.81, 2.05], [3.18, 6.29, 2.32], [1.06, 2.22, 3.11], [3.18, 3.78, 3.28], [1.05, 6.83, 3.81], [3.18, 1.18, 4.26], [1.04, 4.27, 4.75], [3.17, 5.81, 5.0], [1.03, 1.7, 5.7], [3.16, 3.23, 5.94], [1.02, 6.31, 6.48], [3.16, 0.68, 6.83], [1.02, 3.75, 7.4], [3.16, 5.29, 7.64], [1.01, 1.18, 8.33], [3.15, 2.71, 8.62], [1.0, 5.81, 9.09], [3.14, 0.18, 9.46], [1.01, 3.22, 10.09], [3.14, 4.74, 10.21], [0.93, 0.71, 10.99], [3.13, 2.2, 11.26], [1.04, 5.35, 11.6], [3.15, 4.44, 12.8], [1.05, 2.82, 12.82], [3.24, 7.0, 13.24], [1.11, 5.49, 14.01], [3.15, 2.49, 14.48], [1.07, 0.82, 14.63], [3.23, 4.99, 15.39], [1.07, 3.44, 15.62], [3.24, 0.31, 16.2], [1.12, 5.98, 16.56], [3.23, 2.91, 17.06], [1.11, 1.36, 17.32], [3.24, 5.46, 18.02], [1.1, 3.92, 18.27], [3.23, 0.84, 18.79], [1.1, 6.47, 19.2], [3.22, 3.39, 19.73], [1.09, 1.86, 19.94], [3.22, 5.93, 20.67], [1.08, 4.4, 20.94], [3.21, 1.33, 21.36], [1.08, 6.97, 21.82], [3.21, 3.9, 22.41], [1.06, 11.96, 2.05], [3.18, 13.45, 2.32], [1.05, 9.37, 3.11], [3.18, 10.93, 3.28], [1.05, 13.98, 3.81], [3.17, 8.34, 4.26], [1.04, 11.43, 4.75], [3.17, 12.96, 5.01], [1.04, 8.86, 5.7], [3.16, 10.39, 5.95], [1.03, 13.47, 6.48], [3.16, 7.83, 6.87], [1.03, 10.9, 7.4], [3.15, 12.44, 7.64], [1.02, 8.34, 8.33], [3.15, 9.86, 8.6], [1.02, 12.96, 9.1], [3.14, 7.3, 9.47], [1.03, 10.35, 10.08], [3.16, 11.89, 10.25], [1.04, 7.83, 11.0], [3.15, 9.34, 11.37], [0.95, 12.42, 11.58], [3.17, 11.51, 12.83], [1.02, 9.93, 12.82], [2.97, 13.89, 11.98], [1.09, 12.67, 13.98], [3.26, 9.53, 14.4], [1.27, 8.04, 14.8], [3.23, 12.09, 15.41], [1.1, 10.6, 15.59], [3.31, 7.48, 16.19], [1.12, 13.11, 16.56], [3.24, 10.06, 17.05], [1.1, 8.51, 17.35], [3.23, 12.61, 18.02], [1.1, 11.08, 18.27], [3.23, 7.99, 18.8], [1.1, 13.62, 19.19], [3.22, 10.54, 19.72], [1.09, 9.01, 19.95], [3.22, 13.08, 20.67], [1.08, 11.56, 20.94], [3.22, 8.48, 21.37], [1.08, 14.12, 21.82], [3.21, 11.06, 22.41], [-0.46, 7.81, 13.56]]}, "notes_on_the_results": {"doubts": ["For S as an interstitial, or on a site beside an interstitial Ru atom, at the boundary: at its highest point along [4-510] the two sides have sheared by 0.4 Å, which one defect couldn't do to a wide boundary, so that barrier may depend on the cell's width.", "For S as an interstitial, or on a site beside an interstitial Ru atom, at the boundary: its highest hop along [4-510] moves 5 atoms at once, by 6.9 Å in all, in a cell only 8.3 Å wide, so its barrier may depend on that width."]}, "run_times": ["search for forms and paths on the learned potential PET-MAD, 35 runs (95 to 109 atoms): 2 to 1,144 s each on 8 vCPUs (AMD EPYC, Intel Xeon).", "search for forms and paths on the learned potential PET-MAD, 2 runs (107 to 109 atoms): 3,666 to 3,797 s each on 16 vCPUs (Intel Xeon).", "force constants on the learned potential PET-MAD, from which DFT's optimiser starts, 26 runs (107 to 109 atoms): 28 to 355 s each on 8 vCPUs (AMD EPYC, Intel Xeon).", "r²SCAN relaxations of forms, paths and saddles in the DFT code, 31 runs (107 to 109 atoms): 16 to 224 s each on one H100.", "r²SCAN single point, with a search for lower electronic states, in the DFT code, 25 runs (107 to 109 atoms): 35 to 45 s each on one H100.", "PBEsol stresses of the perfect crystal, for its lattice, in the DFT code (2 atoms): 13 s on 16 vCPUs (AMD EPYC).", "PBEsol single point, with a search for lower electronic states, in the DFT code, 19 runs (95 to 109 atoms): 238 to 904 s each on 8 vCPUs (AMD EPYC, AMD EPYC 9755, Intel Xeon, Intel Xeon 6975P-C).", "RPBE stresses of the perfect crystal, for its lattice, in the DFT code (2 atoms): 13 s on 16 vCPUs (AMD EPYC).", "RPBE single point, with a search for lower electronic states, in the DFT code, 19 runs (95 to 109 atoms): 251 to 734 s each on 8 vCPUs (AMD EPYC, AMD EPYC 9755, Intel Xeon).", "r²SCAN single point, with a search for lower electronic states, in the DFT code (108 atoms): 37 s on one H200.", "r²SCAN relaxations of forms, paths and saddles in the DFT code, 9 runs (95 to 97 atoms): 192 to 871 s each on 8 vCPUs (AMD EPYC, AMD EPYC 9755, Intel Xeon 6975P-C).", "r²SCAN single point, with a search for lower electronic states, in the DFT code, 8 runs (95 to 97 atoms): 652 to 1,571 s each on 8 vCPUs (AMD EPYC, AMD EPYC 9755)."]}